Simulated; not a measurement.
{"formula": "Ag2SiAs2", "space_group": "I-42d", "property": "band gap", "method": {"name": "HSE06, without phonons or spin–orbit coupling, but for the values that name the coupling", "program": "dft", "known_error": "In our tests on 80 compounds of Cu or Ag, HSE06 missed the measured gap by 0.35 eV on average, and was usually too narrow."}, "structure": {"cell": {"a": 6.812, "c": 8.878}, "sites": [["Ag", "8d", 0.4434, 0.25, 0.125], ["Si", "4a", 0, 0, 0], ["As", "8d", 0.8255, 0.25, 0.125]], "relaxed_in": "r²SCAN", "starting_structure": "a guess, made by putting other elements into another crystal's structure, and relaxing or resizing it with learned potentials"}, "values": {"band_gap_eV": 0.56, "gap_type": "direct", "valence_top_at": "Γ", "conduction_bottom_at": "Γ", "least_direct_gap_eV": 0.56, "band_gap_with_spin_orbit_eV": 0.55}, "ground_state": {"method": "r²SCAN", "program": "dft", "energy_above_hull_meV_per_atom": 56, "band_gap_eV": 0.35, "magnetic_order": "none"}, "notes_on_the_results": {"notes": ["The gap with spin–orbit coupling is HSE06's, less the 0.01 eV that the coupling takes from the gap in r²SCAN on this structure."]}, "run_times": {"this_property": ["HSE06 single point with band energies (10 atoms, 75 k-points, bands at 1 k-point): 68 s on 16 vCPUs (AMD EPYC).", "r²SCAN+SOC single point with band energies (10 atoms, 75 k-points, with a search for the band edges over many further k-points): 37 s on 16 vCPUs (AMD EPYC).", "Together these used 28 vCPU-minutes.", "Of these, the runs added for a study of the band edges with spin–orbit coupling (methods run: r²SCAN+SOC) used 9.9 vCPU-minutes.", "A calculation may also rest on runs that weren't added for it."]}}